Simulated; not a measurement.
{"series": "Adsorption of the chlorosilanes on fluorinated α-Al₂O₃(0001), with 15.3 bridging F per nm²", "what_changes": "the number of Cl", "about": "These values are gathered from the members' own records, and the series may have further members that aren't given here. A pair of members is compared in the methods that have both. The methods disagree on it if two put it in opposite orders, each by more than any stated margin, and it's otherwise too close to tell if one is within that margin. Signs are counted likewise. A percentage is null where the mean size is within the margin. Agreement between methods doesn't show that they're right.", "quantities": [{"quantity": "adsorption energy, in eV", "methods_and_checks": ["Plane-wave PAW DFT, with one adsorbate in a periodic slab's cell. A learned potential proposed the poses, r²SCAN+rVV10 relaxed the best, and the other functionals took its lowest structure, which they relaxed again on metals and left as it was elsewhere, so another form may be lower in them. Each value is for the lowest structure found in which the adsorbate stays whole, counted from the clean slab and the free adsorbate, and is negative for binding. A member that reacted in every start, or in effect in its lowest structure, is missing. Reactions weren't searched for and no barrier was calculated, so a member with no remark on a lower product may be only metastable too. Members can also differ in their cell, as each one's coverage shows, and unlike surfaces in their slab's thickness and in how fully they're ended."], "members": [{"member": "SiH4", "note": "0.7 per nm²; no bond to the surface; its class is unchecked against measurements", "r²SCAN+rVV10": -0.16, "rev-vdW-DF2": -0.16, "RPBE-D3": -0.19, "HSE06-D3": -0.23, "ωB97M-V": -0.18}, {"member": "SiH3Cl", "note": "0.7 per nm²; no bond to the surface; its class is unchecked against measurements", "r²SCAN+rVV10": -0.23, "rev-vdW-DF2": -0.21, "RPBE-D3": -0.25, "HSE06-D3": -0.31, "ωB97M-V": -0.25}, {"member": "SiH2Cl2", "note": "0.7 per nm²; no bond to the surface; its class is unchecked against measurements", "r²SCAN+rVV10": -0.27, "rev-vdW-DF2": -0.24, "RPBE-D3": -0.28, "HSE06-D3": -0.38, "ωB97M-V": -0.3}, {"member": "SiHCl3", "note": "0.7 per nm²; no bond to the surface; its class is unchecked against measurements", "r²SCAN+rVV10": -0.32, "rev-vdW-DF2": -0.28, "RPBE-D3": -0.32, "HSE06-D3": -0.43, "ωB97M-V": -0.35}, {"member": "SiCl4", "note": "0.7 per nm²; no bond to the surface; its class is unchecked against measurements", "r²SCAN+rVV10": -0.33, "rev-vdW-DF2": -0.28, "RPBE-D3": -0.34, "HSE06-D3": -0.45, "ωB97M-V": -0.36}], "agreement": {"margin": 0.05, "all methods": {"on_each_member's_sign": {"agree": 5, "disagree": 0}, "on_each_pair's_order": {"agree": 5, "disagree": 0, "too_close_to_tell": 5}}, "rev-vdW-DF2 against r²SCAN+rVV10": {"on_each_member's_sign": {"agree": 5, "disagree": 0}, "on_each_pair's_order": {"agree": 5, "disagree": 0, "too_close_to_tell": 5}, "mean_difference": 0.028, "mean_absolute_difference_as_percent_of_the_mean_size": 10.7, "mean_absolute_difference_in_changes_between_members_as_percent_of_their_mean_size": 27.9}, "RPBE-D3 against r²SCAN+rVV10": {"on_each_member's_sign": {"agree": 5, "disagree": 0}, "on_each_pair's_order": {"agree": 7, "disagree": 0, "too_close_to_tell": 3}, "mean_difference": -0.014, "mean_absolute_difference_as_percent_of_the_mean_size": 5.3, "mean_absolute_difference_in_changes_between_members_as_percent_of_their_mean_size": 16.3}, "HSE06-D3 against r²SCAN+rVV10": {"on_each_member's_sign": {"agree": 5, "disagree": 0}, "on_each_pair's_order": {"agree": 7, "disagree": 0, "too_close_to_tell": 3}, "mean_difference": -0.098, "mean_absolute_difference_as_percent_of_the_mean_size": 37.4, "mean_absolute_difference_in_changes_between_members_as_percent_of_their_mean_size": 30.2}, "ωB97M-V against r²SCAN+rVV10": {"on_each_member's_sign": {"agree": 5, "disagree": 0}, "on_each_pair's_order": {"agree": 7, "disagree": 0, "too_close_to_tell": 3}, "mean_difference": -0.026, "mean_absolute_difference_as_percent_of_the_mean_size": 9.9, "mean_absolute_difference_in_changes_between_members_as_percent_of_their_mean_size": 7.0}}}]}